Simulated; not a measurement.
{"formula": "La2EuH8", "space_group": "Immm", "property": "magnetic ground state among collinear orders", "method": {"name": "r²SCAN", "program": "dft", "known_error": "On compounds whose moments are Eu's in our tests, it told rightly whether a magnet has a net moment or is an antiferromagnet in 40 of 65, gave a net moment to 25 of the 51 antiferromagnets, and gave moments to all 6 that have no magnetic order. Its competing phases and elements may have used any of our builds. Put on one zero, their energies agreed within 0.13 meV per atom in nine of ten, but about one magnetic run in fifty ended in another state."}, "notes": ["The moments are spins alone, and a site's is that within a sphere whose radius is about 0.4 of its atom's shortest bond.", "The polarisation is averaged over about 0.1 eV.", "r²SCAN can make the volume of a compound of divalent Eu 5% too small.", "r²SCAN can choose the wrong magnetic order in a metal."], "caution": "Some of these results are doubtful; see the notes after them.", "structure": {"cell": {"a": 3.994, "b": 5.516, "c": 11.915}, "sites": [["La", "4i", 0, 0, 0.3236], ["Eu", "2a", 0, 0, 0], ["H", "4h", 0, 0.2251, 0.5], ["H", "4j", 0.5, 0, 0.1787], ["H", "8l", 0, 0.2689, 0.1544]], "relaxed_in": "r²SCAN", "starting_structure": "a guess, made by putting other elements into another crystal's structure, and relaxing or resizing it with learned potentials"}, "values": {"magnetic_order": "ferromagnetic", "kind_of_order_is_decided_in_this_method": true, "net_moment_μB_per_formula_unit": 7.0, "magnetisation_T": 0.62, "site_moments_μB": {"Eu": 6.58}, "spin_polarisation_at_fermi_level_percent": 97, "whole_band_gap_of_the_insulating_spin_eV": 1.76, "list_of_orders": [{"order": "parallel spins", "energy_meV_per_magnetic_atom": 0}, {"order": "spins opposed in none of the Eu–Eu pairs at 3.99 Å, none at 5.52 Å and all at 6.86 Å", "energy_meV_per_magnetic_atom": 4.1}, {"order": "spins opposed in none of the Eu–Eu pairs at 3.99 Å, all at 5.52 Å and half at 6.86 Å", "energy_meV_per_magnetic_atom": 6.1}, {"order": "spins opposed in half of the Eu–Eu pairs at 3.99 Å, none at 5.52 Å and 3/4 at 6.86 Å", "energy_meV_per_magnetic_atom": 9.5}, {"order": "spins opposed in all of the Eu–Eu pairs at 3.99 Å, all at 5.52 Å and half at 6.86 Å", "energy_meV_per_magnetic_atom": 12.9}]}, "ground_state": {"method": "r²SCAN", "program": "dft", "energy_above_hull_meV_per_atom": 0}, "notes_on_the_results": {"notes": ["By their coarse meshes of k-points, the list's energies can be several meV off.", "This is the lowest state found from six collinear starts. The list's distances and energies, per Eu, are from rougher runs with fewer k-points, on the structure relaxed from parallel spins. With the full k-points, and relaxed only where that promised a gain, the best other state lies 4.5 meV per Eu higher. The list leaves out further states, from +13.2 up.", "It is a half-metal, with its gap in the minority spin. r²SCAN puts europium's filled 4f states too high, which often closes a gap, and then makes its magnetic order and spin polarisation unreliable. In that functional the crystal's electrons nearly fill whole bands, so the real one may well be a semiconductor."]}}